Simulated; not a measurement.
{"series": "Adsorption of the hydrogen halides on AlN(10-10), with one OH on each top Al and one H on each top N", "what_changes": "the halogen", "about": "These values are gathered from the members' own records, and the series may have further members that aren't given here. A pair of members is compared in the methods that have both. The methods disagree on it if two put it in opposite orders, each by more than any stated margin, and it's otherwise too close to tell if one is within that margin. Signs are counted likewise. A percentage is null where the mean size is within the margin. Agreement between methods doesn't show that they're right.", "quantities": [{"quantity": "adsorption energy, in eV", "methods_and_checks": ["Plane-wave PAW DFT, with one adsorbate in a periodic slab's cell. A learned potential proposed the poses, r²SCAN+rVV10 relaxed the best, and the other functionals took its lowest structure, which they relaxed again on metals and left as it was elsewhere, so another form may be lower in them. Each value is for the lowest structure found in which the adsorbate stays whole, counted from the clean slab and the free adsorbate, and is negative for binding. A member that reacted in every start, or in effect in its lowest structure, is missing. Reactions weren't searched for and no barrier was calculated, so a member with no remark on a lower product may be only metastable too. Members can also differ in their cell, as each one's coverage shows, and unlike surfaces in their slab's thickness and in how fully they're ended."], "members": [{"member": "HF", "note": "1.1 per nm²; hydrogen-bonded; counted from a metastable form of the clean slab; its class is unchecked against measurements", "r²SCAN+rVV10": -0.8, "rev-vdW-DF2": -0.71, "RPBE-D3": -0.6, "HSE06-D3": -0.72, "ωB97M-V": -0.67}, {"member": "HBr", "note": "1.1 per nm²; hydrogen-bonded; counted from a metastable form of the clean slab; the search also met a lower product of a reaction, at -0.94 eV in r²SCAN+rVV10; its class is unchecked against measurements", "r²SCAN+rVV10": -0.27, "rev-vdW-DF2": -0.22, "RPBE-D3": -0.24, "HSE06-D3": -0.3, "ωB97M-V": -0.27}], "agreement": {"margin": 0.05, "all methods": {"on_each_member's_sign": {"agree": 2, "disagree": 0}, "on_each_pair's_order": {"agree": 1, "disagree": 0}}, "rev-vdW-DF2 against r²SCAN+rVV10": {"on_each_member's_sign": {"agree": 2, "disagree": 0}, "on_each_pair's_order": {"agree": 1, "disagree": 0}, "mean_difference": 0.07, "mean_absolute_difference_as_percent_of_the_mean_size": 13.1, "mean_absolute_difference_in_changes_between_members_as_percent_of_their_mean_size": 7.5}, "RPBE-D3 against r²SCAN+rVV10": {"on_each_member's_sign": {"agree": 2, "disagree": 0}, "on_each_pair's_order": {"agree": 1, "disagree": 0}, "mean_difference": 0.115, "mean_absolute_difference_as_percent_of_the_mean_size": 21.5, "mean_absolute_difference_in_changes_between_members_as_percent_of_their_mean_size": 32.1}, "HSE06-D3 against r²SCAN+rVV10": {"on_each_member's_sign": {"agree": 2, "disagree": 0}, "on_each_pair's_order": {"agree": 1, "disagree": 0}, "mean_difference": 0.025, "mean_absolute_difference_as_percent_of_the_mean_size": 10.3, "mean_absolute_difference_in_changes_between_members_as_percent_of_their_mean_size": 20.8}, "ωB97M-V against r²SCAN+rVV10": {"on_each_member's_sign": {"agree": 2, "disagree": 0}, "on_each_pair's_order": {"agree": 1, "disagree": 0}, "mean_difference": 0.065, "mean_absolute_difference_as_percent_of_the_mean_size": 12.1, "mean_absolute_difference_in_changes_between_members_as_percent_of_their_mean_size": 24.5}}}]}